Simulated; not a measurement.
{"series": "The size of Li on a site of Zn in crystals with a gap, at the charge -1", "what_changes": "the host", "about": "These values are gathered from the members' own records, and the series may have further members that aren't given here. A pair of members is compared in the methods that have both. The methods disagree on it if two put it in opposite orders, each by more than any stated margin, and it's otherwise too close to tell if one is within that margin. Signs are counted likewise. A percentage is null where the mean size is within the margin. Agreement between methods doesn't show that they're right.", "quantities": [{"quantity": "the relaxation volume with the Fermi level tied to the valence band's edge, in Å³", "methods_and_checks": ["Plane-wave PAW DFT, from supercells' stresses, with each method on its own lattice. Against measurements, and as a share of their mean size, HSE06 missed the volumes of 12 dopants in Si, Ge, GaAs and diamond by 20% on average, the pressure shifts of 16 levels in Si, Ge, GaAs and InP by 19%, and the traceless dipoles of 6 defects in Si and diamond by 26%, with every clear sign right. Most of those levels' shifts are largely the band's own. No other host was checked, and so no oxide or nitride."], "members": [{"member": "crystalline InGaZnO4 with Ga and Zn ordered", "HSE06": -3.6, "DD-r²SCAN": -3.4, "r²SCAN": -3.8, "HSEsol": -3.3}, {"member": "wurtzite ZnO", "HSE06": -3.4, "DD-r²SCAN": -3.6, "r²SCAN": -4.1}, {"member": "zinc-blende ZnSe", "HSE06": -1.2, "DD-r²SCAN": -0.9, "r²SCAN": -1.1}], "agreement": {"margin": 0.7, "all methods": {"on_each_member's_sign": {"agree": 3, "disagree": 0}, "on_each_pair's_order": {"agree": 2, "disagree": 0, "too_close_to_tell": 1}}, "DD-r²SCAN against HSE06": {"on_each_member's_sign": {"agree": 3, "disagree": 0}, "on_each_pair's_order": {"agree": 2, "disagree": 0, "too_close_to_tell": 1}, "mean_difference": 0.1, "mean_absolute_difference_as_percent_of_the_mean_size": 8.5, "mean_absolute_difference_in_changes_between_members_as_percent_of_their_mean_size": 20.8}, "r²SCAN against HSE06": {"on_each_member's_sign": {"agree": 3, "disagree": 0}, "on_each_pair's_order": {"agree": 2, "disagree": 0, "too_close_to_tell": 1}, "mean_difference": -0.267, "mean_absolute_difference_as_percent_of_the_mean_size": 12.2, "mean_absolute_difference_in_changes_between_members_as_percent_of_their_mean_size": 33.3}}}]}